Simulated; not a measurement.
{"series": "The ideal strength of L1₂ crystals in tension along [1 1 0]", "what_changes": "the crystal", "about": "These values are gathered from the members' own records, and the series may have further members that aren't given here. A pair of members is compared in the methods that have both. The methods disagree on it if two put it in opposite orders, each by more than any stated margin, and it's otherwise too close to tell if one is within that margin. Signs are counted likewise. A percentage is null where the mean size is within the margin. Agreement between methods doesn't show that they're right.", "quantities": [{"quantity": "the peak stress, in GPa", "methods_and_checks": ["The ideal strength is the first peak of the true stress against the engineering strain, along a path that keeps the cell's periodicity and the symmetry that the load leaves. It is an upper bound for a crystal with no defects, and real ones usually fail far below it. Each functional followed its own path in VASP 6.6.1 (a patched build). On the cases calculated so far, the main method missed its check against published measurements, most of them taken from abstracts or at second hand: the limit in tension should be at least the strength of the best whiskers, nanowires and sheets, and was 2.4 times that at the median of 31 axes. But it was over 10% below in 5, mostly fcc metals along [1 1 0], whose measurements are themselves doubtful. Over all, the order was right in 84% of the pairs whose measurements differ by over 30%."], "members": [{"member": "L1₂ Al3Sc", "r2SCAN": 11.2, "PBEsol": 10.3, "RPBE": 9.07}, {"member": "L1₂ Ni3Al", "PBEsol": 9.82, "r2SCAN": 12.1, "RPBE": 9.12}, {"member": "L1₂ Ni3Si", "note": "In r²SCAN the path becomes unstable at about 3.7% strain and 9.35 GPa, which is 60% of its highest stress, by a soft phonon at q = (0.5, 0.5, 0.5). Beyond that the crystal would leave this path. It may fail there, or turn into a less symmetric form that carries more, which wasn't followed.", "r2SCAN": 15.5, "PBEsol": 15.4, "RPBE": 12.8}], "agreement": {"margin": 0.2, "all methods": {"on_each_member's_sign": {"agree": 3, "disagree": 0}, "on_each_pair's_order": {"agree": 2, "disagree": 1}}, "PBEsol against r2SCAN": {"on_each_member's_sign": {"agree": 3, "disagree": 0}, "on_each_pair's_order": {"agree": 2, "disagree": 1}, "mean_difference": -1.09, "mean_absolute_difference_as_percent_of_the_mean_size": 8.5, "mean_absolute_difference_in_changes_between_members_as_percent_of_their_mean_size": 50.7}, "RPBE against r2SCAN": {"on_each_member's_sign": {"agree": 3, "disagree": 0}, "on_each_pair's_order": {"agree": 2, "disagree": 0, "too_close_to_tell": 1}, "mean_difference": -2.6, "mean_absolute_difference_as_percent_of_the_mean_size": 20.1, "mean_absolute_difference_in_changes_between_members_as_percent_of_their_mean_size": 19.8}}}, {"quantity": "the strain at the peak, in per cent", "methods_and_checks": ["The ideal strength is the first peak of the true stress against the engineering strain, along a path that keeps the cell's periodicity and the symmetry that the load leaves. It is an upper bound for a crystal with no defects, and real ones usually fail far below it. Each functional followed its own path in VASP 6.6.1 (a patched build). On the cases calculated so far, the main method missed its check against published measurements, most of them taken from abstracts or at second hand: the limit in tension should be at least the strength of the best whiskers, nanowires and sheets, and was 2.4 times that at the median of 31 axes. But it was over 10% below in 5, mostly fcc metals along [1 1 0], whose measurements are themselves doubtful. Over all, the order was right in 84% of the pairs whose measurements differ by over 30%."], "members": [{"member": "L1₂ Al3Sc", "r2SCAN": 17.5, "PBEsol": 17.5, "RPBE": 17.5}, {"member": "L1₂ Ni3Al", "PBEsol": 7.5, "r2SCAN": 8.4, "RPBE": 7.5}, {"member": "L1₂ Ni3Si", "note": "In r²SCAN the path becomes unstable at about 3.7% strain and 9.35 GPa, which is 60% of its highest stress, by a soft phonon at q = (0.5, 0.5, 0.5). Beyond that the crystal would leave this path. It may fail there, or turn into a less symmetric form that carries more, which wasn't followed.", "r2SCAN": 9.3, "PBEsol": 10.0, "RPBE": 10.0}], "agreement": {"margin": 2.0, "all methods": {"on_each_member's_sign": {"agree": 3, "disagree": 0}, "on_each_pair's_order": {"agree": 2, "disagree": 0, "too_close_to_tell": 1}}, "PBEsol against r2SCAN": {"on_each_member's_sign": {"agree": 3, "disagree": 0}, "on_each_pair's_order": {"agree": 2, "disagree": 0, "too_close_to_tell": 1}, "mean_difference": -0.0667, "mean_absolute_difference_as_percent_of_the_mean_size": 4.5, "mean_absolute_difference_in_changes_between_members_as_percent_of_their_mean_size": 17.6}, "RPBE against r2SCAN": {"on_each_member's_sign": {"agree": 3, "disagree": 0}, "on_each_pair's_order": {"agree": 2, "disagree": 0, "too_close_to_tell": 1}, "mean_difference": -0.0667, "mean_absolute_difference_as_percent_of_the_mean_size": 4.5, "mean_absolute_difference_in_changes_between_members_as_percent_of_their_mean_size": 17.6}}}]}